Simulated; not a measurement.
{"series": "Wet etching of SiF₃–NHSiH₃ by H₃PO₄", "what_changes": "the number of explicit waters", "about": "These values are gathered from the members' own records, and the series may have further members that aren't given here. A pair of members is compared in the methods that have both. The methods disagree on it if two put it in opposite orders, each by more than any stated margin, and it's otherwise too close to tell if one is within that margin. Signs are counted likewise. A percentage is null where the mean size is within the margin. Agreement between methods doesn't show that they're right.", "quantities": [{"quantity": "the free-energy barrier at 25 °C, in kJ/mol, as the largest rise from the separate reactants, their complex or an intermediate", "methods_and_checks": ["Each cluster is a free molecule, whose name gives the bond that breaks after a dash, or as atoms 1 and 2 of its SMILES, and one step's rate isn't a film's etch rate. The functionals' values are def2-TZVPD single points by PySCF 2.15.1, in SMD water unless another continuum is named, on B3LYP-D4's structures, which a learned potential proposed, and with B3LYP-D4's vibrations. Any CCSD(T) is Psi4 1.11's DLPNO, with MP2's correction to the basis limit and ωB97M-V's solvation. The separate reactants are the cluster alone, and the etchant with its waters, each at 1 mol/L but for water, which is pure. Every method's barrier is along the path whose top is the lowest found by ωB97M-V, though it may start from a minimum beside that path, and every method's highest free energy is on that same path, which needn't be the lowest by the other methods. These calculations missed their check against measurements. ωB97M-V's barriers are 13 kJ/mol (17%) off on average for molecules in water, and order 49 of 53 clearly different pairs rightly, but its differences are about as far off as the measured ones are large. Against films' etch rates it's 27 kJ/mol (30%) off for Si, Ge and their compounds, and 44 (54%) too low for metals' oxides. It orders only 24 of 35 clear pairs of films rightly, and wrongly makes nitride faster than silica in dilute HF, and Ge slower than Si in H₂O₂."], "members": [{"member": "no further water molecules", "note": "Associative.", "ωB97M-V": 35.9, "PBE0-D3(BJ)": 35.1, "r²SCAN-D4": 34.4, "LC-ωPBE-D3(BJ)": 41.5, "CCSD(T)": 38.2, "ωB97M-V in C-PCM": 36.4}, {"member": "1 further water molecule", "note": "Associative.", "ωB97M-V": 50.5, "PBE0-D3(BJ)": 48.2, "r²SCAN-D4": 47.6, "LC-ωPBE-D3(BJ)": 54.6, "ωB97M-V in C-PCM": 45.1}, {"member": "2 further water molecules", "note": "Associative. Its record lists a doubt.", "ωB97M-V": 47.3, "PBE0-D3(BJ)": 41.6, "r²SCAN-D4": 42.5, "LC-ωPBE-D3(BJ)": 53.1, "ωB97M-V in C-PCM": 51.5}, {"member": "3 further water molecules", "note": "Associative.", "ωB97M-V": 43.8, "PBE0-D3(BJ)": 42.0, "r²SCAN-D4": 38.8, "LC-ωPBE-D3(BJ)": 47.2, "CCSD(T)": 43.4, "ωB97M-V in C-PCM": 44.0}, {"member": "4 further water molecules", "note": "Associative. Its record lists a doubt.", "ωB97M-V": 47.7, "PBE0-D3(BJ)": 42.6, "r²SCAN-D4": 40.7, "LC-ωPBE-D3(BJ)": 50.1, "ωB97M-V in C-PCM": 52.8}, {"member": "6 further water molecules", "note": "Associative.", "ωB97M-V": 44.0, "PBE0-D3(BJ)": 40.9, "r²SCAN-D4": 40.0, "LC-ωPBE-D3(BJ)": 45.7, "ωB97M-V in C-PCM": 52.5}]}, {"quantity": "the path's highest free energy above the separate reactants at 25 °C, in kJ/mol", "methods_and_checks": ["Each cluster is a free molecule, whose name gives the bond that breaks after a dash, or as atoms 1 and 2 of its SMILES, and one step's rate isn't a film's etch rate. The functionals' values are def2-TZVPD single points by PySCF 2.15.1, in SMD water unless another continuum is named, on B3LYP-D4's structures, which a learned potential proposed, and with B3LYP-D4's vibrations. Any CCSD(T) is Psi4 1.11's DLPNO, with MP2's correction to the basis limit and ωB97M-V's solvation. The separate reactants are the cluster alone, and the etchant with its waters, each at 1 mol/L but for water, which is pure. Every method's barrier is along the path whose top is the lowest found by ωB97M-V, though it may start from a minimum beside that path, and every method's highest free energy is on that same path, which needn't be the lowest by the other methods. These calculations missed their check against measurements. ωB97M-V's barriers are 13 kJ/mol (17%) off on average for molecules in water, and order 49 of 53 clearly different pairs rightly, but its differences are about as far off as the measured ones are large. Against films' etch rates it's 27 kJ/mol (30%) off for Si, Ge and their compounds, and 44 (54%) too low for metals' oxides. It orders only 24 of 35 clear pairs of films rightly, and wrongly makes nitride faster than silica in dilute HF, and Ge slower than Si in H₂O₂."], "members": [{"member": "no further water molecules", "ωB97M-V": 30.2, "PBE0-D3(BJ)": 29.7, "r²SCAN-D4": 28.2, "LC-ωPBE-D3(BJ)": 30.2, "CCSD(T)": 38.2, "ωB97M-V in C-PCM": 32.1}, {"member": "1 further water molecule", "ωB97M-V": 28.6, "PBE0-D3(BJ)": 30.1, "r²SCAN-D4": 25.8, "LC-ωPBE-D3(BJ)": 31.0, "CCSD(T)": 35.6, "ωB97M-V in C-PCM": 29.7}, {"member": "2 further water molecules", "ωB97M-V": 32.7, "PBE0-D3(BJ)": 33.1, "r²SCAN-D4": 29.4, "LC-ωPBE-D3(BJ)": 36.1, "ωB97M-V in C-PCM": 37.3}, {"member": "3 further water molecules", "ωB97M-V": 29.7, "PBE0-D3(BJ)": 31.4, "r²SCAN-D4": 25.7, "LC-ωPBE-D3(BJ)": 32.9, "CCSD(T)": 39.4, "ωB97M-V in C-PCM": 34.5}, {"member": "4 further water molecules", "ωB97M-V": 21.5, "PBE0-D3(BJ)": 23.1, "r²SCAN-D4": 17.8, "LC-ωPBE-D3(BJ)": 22.9, "ωB97M-V in C-PCM": 25.9}, {"member": "6 further water molecules", "ωB97M-V": 34.9, "PBE0-D3(BJ)": 38.5, "r²SCAN-D4": 31.2, "LC-ωPBE-D3(BJ)": 36.1, "ωB97M-V in C-PCM": 52.5}], "agreement": {"margin": 4.0, "all methods": {"on_each_member's_sign": {"agree": 6, "disagree": 0}, "on_each_pair's_order": {"agree": 5, "disagree": 0, "too_close_to_tell": 10}}, "PBE0-D3(BJ) against ωB97M-V": {"on_each_member's_sign": {"agree": 6, "disagree": 0}, "on_each_pair's_order": {"agree": 8, "disagree": 0, "too_close_to_tell": 7}, "mean_difference": 1.38, "mean_absolute_difference_as_percent_of_the_mean_size": 5.2, "mean_absolute_difference_in_changes_between_members_as_percent_of_their_mean_size": 30.7}, "r²SCAN-D4 against ωB97M-V": {"on_each_member's_sign": {"agree": 6, "disagree": 0}, "on_each_pair's_order": {"agree": 7, "disagree": 0, "too_close_to_tell": 8}, "mean_difference": -3.25, "mean_absolute_difference_as_percent_of_the_mean_size": 11.0, "mean_absolute_difference_in_changes_between_members_as_percent_of_their_mean_size": 16.4}, "LC-ωPBE-D3(BJ) against ωB97M-V": {"on_each_member's_sign": {"agree": 6, "disagree": 0}, "on_each_pair's_order": {"agree": 8, "disagree": 0, "too_close_to_tell": 7}, "mean_difference": 1.93, "mean_absolute_difference_as_percent_of_the_mean_size": 6.5, "mean_absolute_difference_in_changes_between_members_as_percent_of_their_mean_size": 30.1}, "ωB97M-V in C-PCM against ωB97M-V": {"on_each_member's_sign": {"agree": 6, "disagree": 0}, "on_each_pair's_order": {"agree": 8, "disagree": 0, "too_close_to_tell": 7}, "mean_difference": 5.73, "mean_absolute_difference_as_percent_of_the_mean_size": 19.4, "mean_absolute_difference_in_changes_between_members_as_percent_of_their_mean_size": 114.5}, "CCSD(T) against ωB97M-V": {"on_each_member's_sign": {"agree": 3, "disagree": 0}, "on_each_pair's_order": {"agree": 0, "disagree": 0, "too_close_to_tell": 3}, "mean_difference": 8.23, "mean_absolute_difference_as_percent_of_the_mean_size": 27.9, "mean_absolute_difference_in_changes_between_members_as_percent_of_their_mean_size": null}}}]}